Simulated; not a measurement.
{"material": "P4/mmm NbRu(110) on I4₁/amd TiO₂(101)", "family": "metals on semiconductors and insulators", "design": {"substrate": "TiO2 I4_1/amd", "film": "NbRu", "fit": 1}, "method": "One abrupt interface between two stoichiometric slabs in vacuum, at 0 K, with the film strained to the substrate. Indices are on the axes of each space group's standard setting. Each crystal was relaxed beforehand in r²SCAN+rVV10 in VASP. The learned potential PET-MAD ranked its faces and endings, and with D3 chose the arrangement, and but for magnetic metals and some other magnets set the film's thinning and inner displacements and each slab's far face, which DFT holds as they are. r²SCAN+rVV10 in our DFT code (PAW, 480 eV, dipole correction) relaxed up to 6 Å on each side of the interface, and the same atoms of each slab alone, for up to three pairs of endings. The values are those of the pair with the highest work of separation less the cost of its two cuts, which is the potential's less what the bare slabs gain in DFT. Band edges are those of the unstrained bulk crystals in HSE06, plus any spin–orbit shift from r²SCAN in VASP, lined up by the atoms' potentials in each slab's middle, and followed to the interface along any field there.", "check_against_measurements": {"summary": "The barriers were compared with published measurements on 249 pairs, whatever face was measured and with a pair's two barriers related by its measured gap, and were 0.45 eV off for electrons and 0.53 for holes (root mean square), with the largest misses on wide gaps. Their differences between two substrates under one metal beat predicting none, though for electrons only narrowly without the gaps of over 5 eV, but those between two metals on one substrate didn't: they were 0.44 eV off against 0.38, though 70% of those measured at 0.2 eV or more had the right sign. The works were compared with those of 62 pairs, mostly from liquid drops on ceramics or glass and then raised by 28% (the median by which the solid metals' calculated surface energies exceed their liquids' measured surface tensions), and were 0.76 J/m² too high on average, most of all on nitrides, SiC and diamond, and their differences were worse than predicting none (1.04 against 0.54 J/m²). The dipole is unchecked. Where two metals' barriers were calculated to differ by 0.65 eV or more, the measured difference was typically a third of that, so a ranking of metals is the calculation's, and may not hold in real contacts. The 25 electron barriers that were calculated at 0.6 eV or less, with 1.5 eV or more for holes, were 0.5 eV too low on average. About a fifth of the library was added after this comparison: most of its magnets, ordered alloys and semimetals, every crystal of over 24 atoms, and those with Pr, Nd or a noble gas. Eleven electron barriers with those metals, seven of them Cr's, were then 0.77 eV off, or 0.43 without Cr on BN, which was 2.2 eV too low. Three more were stopped unfinished.", "properties": {"electron barrier": {"bar": "missed, with an error in a change of substrate of 0.63 eV, against a bar of 0.40 and 1.31 for predicting no change", "least_change_taken_as_resolved": "0.65 eV"}, "hole barrier": {"bar": "missed, with an error in a change of substrate of 0.80 eV, against a bar of 0.40 and 1.71 for predicting no change", "least_change_taken_as_resolved": "0.8 eV"}}, "failed": {"a barrier's change between two metals on one substrate": "an error of 0.44 eV, against a bar of 0.40 and 0.38 for predicting no change", "work of separation": "an error in a change of 1.04 J/m², against a bar of 0.45 and 0.54 for predicting no change"}}, "known_limit": "Against measurements of liquid metals on crystals with a gap, this method's works of separation did worse than predicting no change. They are those of ideal, clean faces, and can be many times the measured ones, above all on diamond, SiC and nitrides. Our DFT code often warns that a k-mesh, which is shifted off Γ, lacks the crystal's symmetry. For 107 bulk crystals with that warning, the HSE06 gaps were within 0.1 eV of VASP's. Its effect on the slabs is untested.", "warnings": ["Nothing tests how far the two crystals would react in time, or whether this interface could be grown. Other faces, endings or oxygen contents can give very different values."], "caution": "Some of these results are doubtful; see the notes after them.", "substrate": {"formula": "TiO2", "space_group": "I4_1/amd", "lattice_lengths_A": [3.785, 3.785, 9.516], "face": "(101)", "cells_in_the_ending": 1, "outer_planes_before_relaxing": "O, TiO at 0.8 Å, TiO at 1.5 Å, O at 2.3 Å", "on_the_relaxed_bare_face": "each element's outermost atom lies at a depth of 0.0 Å for O and 0.8 Å for Ti", "hse06_gap_eV": 3.59, "r2scan_rvv10_gap_without_spin_orbit_coupling_eV": 2.48, "spin_orbit_coupling_included": false, "bare_ionisation_energy_eV": 8.53, "bare_electron_affinity_eV": 4.94}, "film": {"formula": "NbRu", "space_group": "P4/mmm", "lattice_lengths_A": [3.039, 3.039, 3.399], "face": "(110)", "cells_in_the_ending": 1, "outer_planes_before_relaxing": "NbRu, NbRu at 2.1 Å", "on_the_relaxed_bare_face": "each element's outermost atom lies at a depth of 0.0 Å for Nb and 0.2 Å for Ru", "note": "The lattice lengths are the unstrained crystal's, and the bare levels the strained film's.", "bare_work_function_eV": 4.55}, "fit": "4 cells of NbRu(110) on 3 of TiO₂(101), with [1-1-1] along [1-1-1], in 58.2 Å² and 156 atoms; the film is strained by +4.5% and −4.8% in the plane and +0.7% along its normal", "values": {"electron_barrier_eV": 0.21, "hole_barrier_eV": 3.39, "work_of_separation_J_per_m2": 2.34, "shortest_distance_across_A": 1.94, "interface_dipole_eV": -0.59}, "standard_errors": {"electron_barrier_eV": 0.2, "hole_barrier_eV": 0.2, "interface_dipole_eV": 0.2}, "definitions": {"electron_barrier_eV": "The substrate's conduction edge less the Fermi level.", "hole_barrier_eV": "The Fermi level less the substrate's valence edge.", "work_of_separation_J_per_m2": "The energy to part the interface into two relaxed slabs, with the film still strained.", "shortest_distance_across_A": "The shortest distance between an atom of the substrate and one of the film.", "interface_dipole_eV": "How far joining raises the film's levels against the substrate's, from where a common vacuum level puts them.", "standard_errors": "Rough allowances for tied endings, a field in a slab, charge in r²SCAN's bands or a semimetal's gap on the k-mesh. They aren't statistical, and leave out the method's own error."}, "search": ["the learned potential PET-MAD, with D3's dispersion, relaxed 32 placings, and has a work of separation of 2.40 J/m² for this one", "TiO₂ ends, before relaxing and in one cell of its face, in O, TiO at 0.8 Å, TiO at 1.5 Å, O at 2.3 Å", "NbRu ends, before relaxing and in one cell of its face, in NbRu, NbRu at 2.1 Å"], "other_endings": [], "bonding": "shortest distance across 1.94 Å (Nb–O, the film's atom first); contacts within 1.17 times their covalent radii and 0.7 Å of both atoms' shortest: Nb–O 8.6 per nm² at 1.94–2.21 Å, Ru–O 3.4 per nm² at 2.09–2.36 Å, Ru–Ti 3.4 per nm² at 2.66 Å", "structure": {"cell_A": [[1.893, 5.121, 0.0], [-9.463, 5.121, 0.0], [0.0, 0.0, 46.08]], "symbols": "O Ti O O Ti O O Ti O O Ti O O Ti O O Ti O O Ti O O Ti O O Ti O O Ti O O Ti O O Ti O O Ti O O Ti O O Ti O O Ti O O Ti O O Ti O O Ti O O Ti O O Ti O O Ti O O Ti O O Ti O O Ti O O Ti O O Ti O O Ti O O Ti O O Ti O O Ti O O Ti O O Ti O O Ti O O Ti O O Ti O Nb Ru Nb Ru Nb Ru Nb Ru Nb Ru Nb Ru Nb Ru Nb Ru Nb Ru Nb Ru Nb Ru Nb Ru Nb Ru Nb Ru Nb Ru Nb Ru Nb Ru Nb Ru Nb Ru Nb Ru Nb Ru Nb Ru Nb Ru Nb Ru", "substrate_atoms": 108, "positions_from_the_learned_potential_A": [[-5.68, 6.07, 6.68], [-5.68, 7.68, 7.53], [-3.79, 8.18, 7.31], [-7.57, 4.52, 8.08], [-5.69, 4.89, 8.1], [-5.68, 6.75, 9.04], [-5.68, 4.5, 10.14], [-5.67, 6.26, 10.94], [-3.79, 6.66, 11.06], [-5.68, 8.14, 11.62], [-5.68, 3.39, 11.76], [-5.68, 5.23, 12.5], [-3.79, 8.17, 13.67], [-5.68, 4.9, 14.4], [-3.79, 5.26, 14.55], [-5.68, 6.74, 15.14], [-3.79, 7.11, 15.28], [-5.68, 3.83, 16.02], [-3.79, 6.77, 17.19], [-5.68, 3.5, 17.92], [-5.68, 8.99, 18.07], [-5.68, 5.34, 18.65], [-3.79, 5.71, 18.8], [-3.79, 7.55, 19.53], [-3.79, 5.38, 20.7], [-3.79, 7.22, 21.44], [-5.67, 7.57, 21.61], [-5.68, 3.94, 22.16], [-7.57, 4.31, 22.26], [-3.75, 6.13, 23.09], [-5.65, 9.1, 24.28], [-3.82, 5.62, 24.93], [-5.64, 6.27, 25.08], [-3.82, 7.64, 26.25], [-5.66, 8.1, 25.89], [-7.77, 4.9, 26.61], [-0.0, 0.95, 6.68], [-0.0, 2.56, 7.53], [-7.57, 8.18, 7.31], [-0.0, 4.52, 8.08], [-7.58, 10.01, 8.1], [-0.0, 1.63, 9.04], [-7.57, 9.62, 10.14], [0.0, 1.14, 10.94], [-7.57, 6.66, 11.06], [-0.0, 3.02, 11.62], [-7.57, 8.51, 11.76], [-0.0, 0.11, 12.5], [-7.57, 8.17, 13.67], [-7.57, 10.02, 14.4], [-7.57, 5.26, 14.55], [-0.0, 1.62, 15.14], [-7.57, 7.11, 15.28], [-7.57, 8.95, 16.02], [-7.57, 6.77, 17.19], [-7.57, 8.62, 17.92], [0.0, 3.86, 18.07], [-0.0, 0.22, 18.65], [-7.57, 5.71, 18.8], [-7.57, 7.55, 19.53], [-7.57, 5.38, 20.7], [-7.57, 7.22, 21.44], [0.01, 2.45, 21.61], [-7.55, 9.05, 22.19], [-0.01, 4.28, 22.32], [-7.52, 6.13, 23.03], [-0.01, 4.03, 24.19], [-7.58, 5.82, 24.9], [0.09, 1.29, 24.94], [-7.5, 7.5, 26.13], [-0.05, 2.96, 26.0], [0.56, 4.79, 26.37], [-1.9, 6.07, 6.68], [-3.79, 2.56, 7.53], [-1.89, 3.06, 7.31], [-3.79, 4.52, 8.08], [-1.9, 4.89, 8.1], [-1.89, 6.75, 9.04], [-1.89, 4.5, 10.14], [-1.89, 6.26, 10.94], [-1.89, 1.54, 11.06], [-3.79, 3.02, 11.62], [-1.89, 3.39, 11.76], [-1.89, 5.23, 12.5], [-1.89, 3.05, 13.67], [-1.89, 4.9, 14.4], [0.0, 5.26, 14.55], [-1.89, 6.74, 15.14], [-1.89, 1.99, 15.28], [-1.89, 3.83, 16.02], [-1.89, 1.65, 17.19], [-1.89, 3.5, 17.92], [-3.79, 3.86, 18.07], [-1.89, 5.34, 18.65], [0.0, 5.71, 18.8], [-1.89, 2.43, 19.53], [0.0, 5.38, 20.7], [-1.89, 2.1, 21.44], [-3.79, 2.46, 21.61], [-1.91, 3.94, 22.19], [-3.79, 4.31, 22.31], [-1.89, 1.05, 23.01], [-3.92, 3.94, 24.28], [0.07, 5.87, 24.83], [-1.92, 6.1, 25.18], [-1.89, 2.6, 25.57], [-3.7, 2.68, 26.13], [-3.78, 4.62, 26.74], [-6.37, 4.72, 39.4], [-8.59, 6.06, 39.18], [-3.95, 7.86, 37.15], [-6.45, 9.08, 37.14], [-6.55, 4.66, 34.93], [-5.57, 7.23, 34.97], [-3.88, 7.63, 32.72], [-6.13, 9.21, 32.78], [-6.64, 4.81, 30.53], [-5.48, 7.28, 30.61], [-3.96, 7.56, 28.34], [-6.04, 9.11, 28.47], [-7.79, 8.56, 39.4], [-0.55, 4.78, 39.18], [-7.27, 6.58, 37.15], [-0.3, 2.68, 37.14], [-7.97, 8.5, 34.93], [-8.88, 5.95, 34.97], [-7.37, 6.79, 32.73], [-0.37, 2.65, 32.76], [-7.87, 8.32, 30.38], [-9.12, 5.83, 30.54], [-7.41, 6.6, 28.04], [-0.37, 2.67, 28.54], [-1.64, 2.16, 39.4], [-3.86, 3.5, 39.18], [0.78, 5.3, 37.15], [-1.72, 6.52, 37.14], [-1.82, 2.1, 34.93], [-0.84, 4.67, 34.97], [0.88, 5.1, 32.72], [-1.37, 6.66, 32.77], [-1.91, 2.37, 30.61], [-0.6, 4.78, 30.6], [0.68, 5.29, 28.25], [-1.36, 6.8, 28.53], [-3.06, 6.0, 39.4], [-5.28, 7.34, 39.18], [-2.53, 4.01, 37.15], [-5.03, 5.24, 37.14], [-3.24, 5.94, 34.93], [-4.15, 3.39, 34.97], [-2.62, 4.25, 32.78], [-5.15, 5.2, 32.78], [-3.19, 5.68, 30.53], [-4.47, 3.28, 30.57], [-2.45, 4.41, 28.26], [-5.17, 5.36, 28.52]], "relaxed_positions_A": [[-5.68, 6.07, 6.68], [-5.68, 7.68, 7.53], [-3.79, 8.18, 7.31], [-7.57, 4.52, 8.08], [-5.69, 4.89, 8.1], [-5.68, 6.75, 9.04], [-5.68, 4.5, 10.14], [-5.67, 6.26, 10.94], [-3.79, 6.66, 11.06], [-5.68, 8.14, 11.62], [-5.68, 3.39, 11.76], [-5.68, 5.23, 12.5], [-3.79, 8.17, 13.67], [-5.68, 4.9, 14.4], [-3.79, 5.26, 14.55], [-5.68, 6.74, 15.14], [-3.79, 7.11, 15.28], [-5.68, 3.83, 16.02], [-3.79, 6.77, 17.19], [-5.68, 3.5, 17.92], [-5.68, 8.99, 18.07], [-5.68, 5.34, 18.65], [-3.79, 5.71, 18.8], [-3.79, 7.55, 19.53], [-3.79, 5.38, 20.7], [-3.79, 7.22, 21.44], [-5.67, 7.58, 21.6], [-5.68, 3.94, 22.18], [-7.57, 4.31, 22.27], [-3.75, 6.15, 23.09], [-5.68, 9.1, 24.28], [-3.8, 5.64, 24.94], [-5.65, 6.25, 25.12], [-3.83, 7.68, 26.28], [-5.7, 8.08, 25.87], [-7.72, 4.88, 26.66], [-0.0, 0.95, 6.68], [-0.0, 2.56, 7.53], [-7.57, 8.18, 7.31], [-0.0, 4.52, 8.08], [-7.58, 10.01, 8.1], [-0.0, 1.63, 9.04], [-7.57, 9.62, 10.14], [0.0, 1.14, 10.94], [-7.57, 6.66, 11.06], [0.0, 3.02, 11.62], [-7.57, 8.51, 11.76], [0.0, 0.11, 12.5], [-7.57, 8.17, 13.67], [-7.57, 10.02, 14.4], [-7.57, 5.26, 14.55], [0.0, 1.62, 15.14], [-7.57, 7.11, 15.28], [-7.57, 8.95, 16.02], [-7.57, 6.77, 17.19], [-7.57, 8.62, 17.92], [0.0, 3.86, 18.07], [0.0, 0.22, 18.65], [-7.57, 5.71, 18.8], [-7.57, 7.55, 19.53], [-7.57, 5.38, 20.7], [-7.57, 7.22, 21.44], [0.0, 2.46, 21.6], [-7.56, 9.06, 22.18], [-0.01, 4.28, 22.31], [-7.51, 6.14, 23.05], [0.04, 4.02, 24.19], [-7.58, 5.8, 24.91], [0.07, 1.24, 24.96], [-7.53, 7.51, 26.14], [-0.06, 2.96, 25.93], [0.44, 4.81, 26.41], [-1.9, 6.07, 6.68], [-3.79, 2.56, 7.53], [-1.89, 3.06, 7.31], [-3.79, 4.52, 8.08], [-1.9, 4.89, 8.1], [-1.89, 6.75, 9.04], [-1.89, 4.5, 10.14], [-1.89, 6.26, 10.94], [-1.89, 1.54, 11.06], [-3.79, 3.02, 11.62], [-1.89, 3.39, 11.76], [-1.89, 5.23, 12.5], [-1.89, 3.05, 13.67], [-1.89, 4.9, 14.4], [0.0, 5.26, 14.55], [-1.89, 6.74, 15.14], [-1.89, 1.99, 15.28], [-1.89, 3.83, 16.02], [-1.89, 1.65, 17.19], [-1.89, 3.5, 17.92], [-3.79, 3.86, 18.07], [-1.89, 5.34, 18.65], [0.0, 5.71, 18.8], [-1.89, 2.43, 19.53], [0.0, 5.38, 20.7], [-1.89, 2.1, 21.44], [-3.79, 2.48, 21.6], [-1.9, 3.93, 22.21], [-3.79, 4.31, 22.32], [-1.91, 1.05, 23.02], [-3.92, 3.95, 24.3], [0.03, 5.87, 24.85], [-1.92, 6.13, 25.19], [-1.89, 2.61, 25.59], [-3.73, 2.73, 26.13], [-3.71, 4.67, 26.75], [-6.36, 4.72, 39.38], [-8.59, 6.05, 39.17], [-3.95, 7.85, 37.13], [-6.45, 9.07, 37.12], [-6.54, 4.65, 34.91], [-5.56, 7.22, 34.95], [-3.91, 7.57, 32.7], [-6.23, 9.13, 32.75], [-6.61, 4.41, 30.52], [-5.9, 7.02, 30.57], [-4.02, 7.46, 28.34], [-6.14, 9.03, 28.48], [-7.78, 8.56, 39.38], [-0.54, 4.77, 39.17], [-7.26, 6.57, 37.13], [-0.3, 2.67, 37.12], [-7.96, 8.49, 34.91], [-8.87, 5.94, 34.95], [-7.33, 6.63, 32.71], [-0.25, 2.73, 32.78], [-7.95, 8.52, 30.42], [-8.88, 5.94, 30.54], [-7.45, 6.55, 28.08], [-0.3, 2.72, 28.57], [-1.63, 2.16, 39.38], [-3.85, 3.49, 39.17], [0.79, 5.29, 37.13], [-1.72, 6.51, 37.12], [-1.81, 2.09, 34.91], [-0.83, 4.66, 34.95], [0.9, 5.26, 32.75], [-1.35, 6.72, 32.78], [-1.78, 2.42, 30.67], [-0.57, 4.91, 30.62], [0.64, 5.4, 28.25], [-1.33, 6.9, 28.56], [-3.05, 6.0, 39.38], [-5.27, 7.33, 39.17], [-2.53, 4.01, 37.13], [-5.03, 5.23, 37.12], [-3.23, 5.93, 34.91], [-4.14, 3.38, 34.95], [-2.6, 4.32, 32.77], [-5.18, 5.15, 32.76], [-3.22, 5.92, 30.61], [-4.21, 3.4, 30.59], [-2.52, 4.47, 28.39], [-5.12, 5.26, 28.56]], "largest_force_eV_per_A": 0.07}, "notes_on_the_results": {"warnings": ["The Fermi level has reached r²SCAN's own conduction band, whose carriers hold it back, so the barriers are less sure. The edges are read just behind the relaxed atoms."]}, "run_times": ["structure search with the learned potential PET-MAD and D3 (156 atoms): 353 s on 16 vCPUs (AMD EPYC).", "r²SCAN+rVV10 potentials and edges of a bulk crystal in our DFT code (6 atoms): 7 s on 16 vCPUs (Intel Xeon).", "HSE06 band edges of a bulk crystal in our DFT code (6 atoms): 8 s on 16 vCPUs (AMD EPYC).", "r²SCAN+rVV10 relaxation of a slab in our DFT code, 3 runs (48 to 156 atoms): 69 to 1,197 s each on 16 vCPUs (AMD EPYC).", "r²SCAN+rVV10 single point of a slab in our DFT code (156 atoms): 220 s on 60 vCPUs (Intel Xeon).", "r²SCAN+rVV10 single point of a slab in our DFT code, 2 runs (48 to 108 atoms): 48 to 166 s each on 16 vCPUs (AMD EPYC, Intel Xeon)."]}